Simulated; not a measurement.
{"formula": "La8Al3Ge9", "space_group": "C2/m", "property": "orbital make-up of the electronic states", "method": {"name": "r²SCAN, with Löwdin's projections of the states", "program": "our DFT code", "known_error": "In our tests on 61 crystals, our DFT code and VASP agreed within 0.05 eV on a centre and 1 point on a share nine times in ten, but another choice of orbitals often changes a share by 10 to 60% of itself, and typically moves a centre by 0.1 eV, or by 0.3 for an early metal's d and 0.7 for a metal's p."}, "notes": ["Our DFT code projects the states on free atoms' orbitals, made orthogonal by Löwdin's method, and our own script averages over energy, so counts and shares are approximate.", "A shell's centre is the mean energy of the middle 80% of its filled states, over all its element's atoms, and its marks are the means around their 10% and 90% points. Its count includes its share of the bonds, so a formally empty shell has one too.", "Energies are from the Fermi level, and states are counted down to −12 eV, or −17 for La 5d, Al 3p, Ge 4s and Ge 4p. A shell may have gaps between its marks, so its centre is a mean and needn't be a level. Weight in a distant band can pull a mark far out, and the centre too.", "Densities of states are of both spins, and are converged to about 5%, except beside narrow peaks and in dips. Those at the Fermi level are averaged over about 0.1 eV, so beside a steep edge they take in its tail.", "The rest of the states lies in shells that aren't named, such as most elements' outer s, or in no orbital, as between the atoms. Most metals' empty p shells aren't projected on, so their neighbours' counts and shares take in part of that weight.", "The d shell of La is wide enough to take in part of the neighbours' states, so its weight in the filled states and at the Fermi level can be too high.", "The f shell of La is empty in the free atom, so its count is mixed in from other states, and its weight in the filled states and at the Fermi level depends much on the projection."], "caution": "The crystal's structure or ground state is in some doubt; see the notes after the results.", "values": {"filled_shells": {"La 5d": {"electrons_per_atom": 2.2, "centre_eV": -1.96, "lower_mark_eV": -7.3, "upper_mark_eV": -0.3}, "La 4f": {"electrons_per_atom": 0.1, "centre_eV": -1.46, "lower_mark_eV": -5.0, "upper_mark_eV": -0.2}, "Al 3p": {"electrons_per_atom": 2.0, "centre_eV": -2.8, "lower_mark_eV": -8.7, "upper_mark_eV": -0.5}, "Ge 4s": {"electrons_per_atom": 1.4, "centre_eV": -8.16, "lower_mark_eV": -9.8, "upper_mark_eV": -3.9}, "Ge 4p": {"electrons_per_atom": 2.8, "centre_eV": -2.32, "lower_mark_eV": -5.9, "upper_mark_eV": -0.7}}, "states_at_the_fermi_level_per_eV_per_atom": 0.41, "mean_states_per_eV_per_atom_in_ranges_from_the_fermi_level": {"−1.5 to 0 eV": 0.69, "−0.3 to 0 eV": 0.57, "0 to 0.3 eV": 0.43, "0 to 1.5 eV": 0.52}, "shares_at_the_fermi_level_percent": {"La 5d": 55, "Ge 4p": 24, "La 4f": 5, "Al 3p": 5, "Ge 4s": 3, "the rest": 9}, "states_at_the_fermi_level_per_eV_per_atom_of_its_element": {"La 5d": 0.56, "La 4f": 0.054, "Al 3p": 0.13, "Ge 4s": 0.026, "Ge 4p": 0.21}}, "structure": {"cell": {"a": 11.195, "b": 4.298, "c": 20.75, "beta": 97.11}, "sites": [["La", "4i", 0.04, 0, 0.1761], ["La", "4i", 0.1947, 0, 0.5702], ["La", "4i", 0.2775, 0, 0.9275], ["La", "4i", 0.4839, 0, 0.3212], ["Al", "2a", 0, 0, 0], ["Al", "4i", 0.2419, 0, 0.7524], ["Ge", "2d", 0, 0.5, 0.5], ["Ge", "4i", 0.0901, 0, 0.4231], ["Ge", "4i", 0.1982, 0, 0.3172], ["Ge", "4i", 0.3288, 0, 0.18], ["Ge", "4i", 0.4347, 0, 0.0682]], "relaxed_in": "r²SCAN", "starting_structure": "a guess, made by putting other elements into another crystal's structure, and relaxing or resizing it with learned potentials"}, "ground_state": {"method": "r²SCAN", "program": "our DFT code", "energy_above_hull_meV_per_atom": 72, "magnetic_order": "ferromagnetic"}, "notes_on_the_results": {"notes": ["Within 1.5 eV of the Fermi level the density of states, per eV and atom and averaged over about 0.1 eV, is highest (0.97) at the upper end of that range. Within 1.5 eV of the Fermi level it is lowest (0.33) at +0.40 eV.", "The remaining notes are on the crystal's structure and ground state.", "DFT often gives a metal weak moments that the real one lacks, so this one's may not be real."]}, "run_times": {"this_property": ["Our DFT code, r²SCAN single point with density of states (20 atoms, 243 k-points, 1,024-point k-mesh for the density of states, spin-polarised): 7.6 min on 16 vCPUs (Intel Xeon)."]}}